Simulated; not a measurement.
{"material": "Pnma LaYO₃(100) on F-43m NbFeSb(110)", "family": "junctions of semiconductors and insulators", "design": {"substrate": "NbFeSb", "film": "LaYO3", "fit": 1}, "method": "One abrupt interface between two stoichiometric slabs in vacuum, at 0 K, with the film strained to the substrate. Indices are on the axes of each space group's standard setting. Each crystal was relaxed beforehand in r²SCAN+rVV10 in VASP. The learned potential PET-MAD ranked its faces and endings, and with D3 chose the arrangement, and but for magnetic metals and some other magnets set the film's thinning and inner displacements and each slab's far face, which DFT holds as they are. r²SCAN+rVV10 in our DFT code (PAW, 480 eV, dipole correction) relaxed up to 6 Å on each side of the interface, and the same atoms of each slab alone, for up to three pairs of endings. The values are those of the pair with the highest work of separation less the cost of its two cuts, which is the potential's less what the bare slabs gain in DFT. Band edges are those of the unstrained bulk crystals in HSE06, plus any spin–orbit shift from r²SCAN in VASP, lined up by the atoms' potentials in each slab's middle, and followed to the interface along any field there.", "check_against_measurements": {"summary": "The valence offsets were compared with published measurements on 103 pairs, whatever face was measured, and the conduction offsets on 40, many of them derived from measured gaps. They were 0.91 and 0.93 eV off (root mean square). Half of the valence offsets were within 0.38 eV, but 19 missed by over 1 eV, and the worst by 3.9 eV. Sorted afterwards, those with a face that is said to be made neutral by a partly filled plane, or with a warning of a field, did no better than predicting no change, and those with a gap of over 6 eV were about 1.2 eV off. The work and the dipole are unchecked. About a fifth of the library was added after this comparison: most of its magnets, ordered alloys and semimetals, every crystal of over 24 atoms, and those with Pr, Nd or a noble gas.", "properties": {"valence offset": {"bar": "missed, with a mean error in a change of 0.92 eV, against a bar of 0.35 and 1.76 for predicting no change", "least_change_taken_as_resolved": "0.95 eV"}, "conduction offset": {"bar": "missed, with a mean error in a change of 0.70 eV, against a bar of 0.35 and 1.42 for predicting no change", "least_change_taken_as_resolved": "0.95 eV"}}}, "known_limit": "Our DFT code often warns that a k-mesh, which is shifted off Γ, lacks the crystal's symmetry. For 107 bulk crystals with that warning, the HSE06 gaps were within 0.1 eV of VASP's. Its effect on the slabs is untested.", "warnings": ["Nothing tests how far the two crystals would react in time, or whether this interface could be grown. Other faces, endings or oxygen contents can give very different values."], "caution": "Some of these results are doubtful; see the notes after them.", "substrate": {"formula": "NbFeSb", "space_group": "F-43m", "lattice_lengths_A": [5.91, 5.91, 5.91], "face": "(110)", "cells_in_the_ending": 1, "outer_planes_before_relaxing": "NbFeSb, NbFeSb at 2.1 Å", "on_the_relaxed_bare_face": "each element's outermost atom lies at a depth of 0.0 Å for Sb, 0.3 Å for Nb and 0.3 Å for Fe", "hse06_gap_eV": 1.26, "r2scan_rvv10_gap_without_spin_orbit_coupling_eV": 0.75, "spin_orbit_coupling_included": true, "bare_ionisation_energy_eV": 4.71, "bare_electron_affinity_eV": 3.45}, "film": {"formula": "LaYO3", "space_group": "Pnma", "lattice_lengths_A": [6.075, 8.487, 5.868], "face": "(100)", "cells_in_the_ending": 1, "outer_planes_before_relaxing": "O₂, LaO at 0.8 Å, Y₂ at 1.2 Å, LaO at 1.5 Å", "on_the_relaxed_bare_face": "each element's outermost atom lies at a depth of 0.0 Å for O, 0.7 Å for La and 0.9 Å for Y", "note": "The lattice lengths are the unstrained crystal's, and the bare levels the strained film's.", "hse06_gap_eV": 6.36, "r2scan_rvv10_gap_without_spin_orbit_coupling_eV": 4.99, "spin_orbit_coupling_included": true, "bare_ionisation_energy_eV": 6.58, "bare_electron_affinity_eV": 0.22}, "fit": "1 cell of LaYO₃(100) on 2 of NbFeSb(110), with [001] along [001], in 49.4 Å² and 126 atoms; the film is strained by +0.7% and −1.5% in the plane and +0.4% along its normal", "values": {"valence_offset_eV": -3.3, "conduction_offset_eV": 1.8, "work_of_separation_J_per_m2": 2.13, "shortest_distance_across_A": 1.99, "interface_dipole_eV": -1.43, "alignment": "straddling (type I), with the lower conduction edge in NbFeSb and the higher valence edge in NbFeSb"}, "standard_errors": {}, "definitions": {"valence_offset_eV": "The film's valence edge less the substrate's.", "conduction_offset_eV": "The film's conduction edge less the substrate's.", "work_of_separation_J_per_m2": "The energy to part the interface into two relaxed slabs, with the film still strained.", "shortest_distance_across_A": "The shortest distance between an atom of the substrate and one of the film.", "interface_dipole_eV": "How far joining raises the film's levels against the substrate's, from where a common vacuum level puts them."}, "search": ["the learned potential PET-MAD, with D3's dispersion, relaxed 32 placings, and has a work of separation of 2.28 J/m² for this one", "NbFeSb ends, before relaxing and in one cell of its face, in NbFeSb, NbFeSb at 2.1 Å", "LaYO₃ ends, before relaxing and in one cell of its face, in O₂, LaO at 0.8 Å, Y₂ at 1.2 Å, LaO at 1.5 Å"], "other_endings": [], "bonding": "shortest distance across 1.99 Å (O–Nb, the film's atom first); contacts within 1.17 times their covalent radii and 0.7 Å of both atoms' shortest: O–Nb 4.0 per nm² at 1.99 Å, La–Fe 4.0 per nm² at 2.96–3.64 Å, Y–Sb 4.0 per nm² at 3.15 Å", "structure": {"cell_A": [[0.0, 5.91, 0.0], [-8.358, 0.0, 0.0], [0.0, 0.0, 53.76]], "symbols": "Nb Fe Sb Nb Fe Sb Nb Fe Sb Nb Fe Sb Nb Fe Sb Nb Fe Sb Nb Fe Sb Nb Fe Sb Nb Fe Sb Nb Fe Sb Nb Fe Sb Nb Fe Sb Nb Fe Sb Nb Fe Sb Nb Fe Sb Nb Fe Sb Nb Fe Sb Nb Fe Sb Nb Fe Sb Nb Fe Sb Nb Fe Sb Nb Fe Sb O O O La Y Y La O O O O O O La Y Y La O O O O O O La Y Y La O O O O O O La Y Y La O O O O O O La Y Y La O O O O O O La Y Y La O O O", "substrate_atoms": 66, "positions_from_the_learned_potential_A": [[-4.18, 0.05, 7.1], [-2.09, 1.48, 7.16], [-4.18, 3.04, 6.81], [-2.09, 2.96, 9.01], [-4.18, 4.49, 9.07], [-2.09, 0.0, 9.14], [-4.18, 0.02, 11.2], [-2.09, 1.49, 11.21], [-4.18, 2.97, 11.14], [-2.09, 2.96, 13.26], [-4.18, 4.43, 13.26], [-2.09, 5.91, 13.26], [-4.18, 0.0, 15.35], [-2.09, 1.48, 15.35], [-4.18, 2.96, 15.35], [-2.09, 2.96, 17.44], [-4.18, 4.43, 17.44], [-2.09, 0.0, 17.44], [-4.18, 0.0, 19.53], [-2.09, 1.48, 19.53], [-4.18, 2.96, 19.53], [-2.09, 2.96, 21.62], [-4.18, 4.43, 21.62], [-2.09, 0.0, 21.62], [-4.18, 0.02, 23.73], [-2.09, 1.49, 23.68], [-4.18, 2.97, 23.72], [-2.09, 2.99, 25.8], [-4.19, 4.47, 25.76], [-2.09, 0.01, 25.81], [-4.15, 0.26, 28.01], [-2.09, 1.6, 27.71], [-4.2, 3.12, 27.91], [-0.0, 0.05, 7.1], [-6.27, 1.48, 7.16], [-0.0, 3.04, 6.81], [-6.27, 2.96, 9.01], [-8.36, 4.49, 9.07], [-6.27, 0.0, 9.14], [-8.36, 0.02, 11.2], [-6.27, 1.49, 11.21], [-0.0, 2.97, 11.14], [-6.27, 2.96, 13.26], [0.0, 4.43, 13.26], [-6.27, 5.91, 13.26], [-8.36, 0.0, 15.35], [-6.27, 1.48, 15.35], [0.0, 2.96, 15.35], [-6.27, 2.96, 17.44], [-8.36, 4.43, 17.44], [-6.27, 0.0, 17.44], [0.0, 0.0, 19.53], [-6.27, 1.48, 19.53], [-8.36, 2.96, 19.53], [-6.27, 2.96, 21.62], [0.0, 4.43, 21.62], [-6.27, 0.0, 21.62], [-8.36, 0.02, 23.73], [-6.27, 1.49, 23.69], [-8.36, 2.97, 23.72], [-6.27, 2.99, 25.81], [-8.35, 4.47, 25.76], [-6.27, 0.01, 25.83], [-0.03, 0.26, 28.01], [-6.27, 1.52, 27.81], [-8.33, 3.12, 27.91], [-4.31, 3.12, 46.95], [-8.22, 3.12, 46.95], [-6.27, 0.26, 46.52], [-2.09, 3.83, 46.3], [-8.26, 1.1, 46.08], [-4.28, 1.1, 46.08], [-6.26, 3.97, 45.99], [-2.09, 1.58, 45.87], [-3.58, 5.15, 44.93], [-0.6, 5.15, 44.93], [-4.71, 2.01, 44.2], [-7.84, 2.01, 44.19], [-6.27, 4.68, 43.53], [-2.09, 0.81, 43.44], [-8.35, 3.92, 43.12], [-4.19, 3.92, 43.12], [-6.27, 1.01, 42.75], [-2.09, 3.15, 42.81], [-3.59, 5.7, 41.91], [-0.57, 5.71, 41.92], [-4.76, 2.76, 41.23], [-7.78, 2.75, 41.23], [-6.26, 0.15, 40.42], [-2.09, 3.97, 40.35], [-8.35, 0.93, 40.04], [-4.17, 0.93, 40.05], [-6.26, 3.8, 39.74], [-2.08, 1.71, 39.67], [-3.6, 5.01, 38.87], [-0.57, 5.03, 38.86], [-4.74, 2.07, 38.18], [-7.77, 2.06, 38.17], [-6.26, 4.67, 37.37], [-2.08, 0.84, 37.3], [-8.35, 3.89, 37.0], [-4.17, 3.89, 37.0], [-6.27, 1.02, 36.69], [-2.08, 3.11, 36.63], [-3.59, 5.7, 35.81], [-0.57, 5.71, 35.82], [-4.76, 2.76, 35.13], [-7.78, 2.75, 35.13], [-6.26, 0.17, 34.26], [-2.09, 3.96, 34.2], [-0.0, 0.94, 33.98], [-4.17, 0.94, 33.99], [-6.27, 3.78, 33.65], [-2.09, 1.67, 33.6], [-3.63, 5.06, 32.74], [-0.54, 5.05, 32.75], [-4.72, 2.12, 32.11], [-7.81, 2.11, 32.1], [-6.27, 4.51, 31.3], [-2.09, 0.91, 31.24], [-0.05, 3.89, 30.93], [-4.13, 3.9, 30.93], [-6.27, 0.86, 30.81], [-2.09, 3.14, 31.01], [-4.0, 0.04, 29.96], [-0.18, 0.04, 29.96]], "relaxed_positions_A": [[-4.18, 0.05, 7.1], [-2.09, 1.48, 7.16], [-4.18, 3.04, 6.81], [-2.09, 2.96, 9.01], [-4.18, 4.49, 9.07], [-2.09, 0.0, 9.14], [-4.18, 0.02, 11.2], [-2.09, 1.49, 11.21], [-4.18, 2.97, 11.14], [-2.09, 2.96, 13.26], [-4.18, 4.43, 13.26], [-2.09, 5.91, 13.26], [-4.18, 0.0, 15.35], [-2.09, 1.48, 15.35], [-4.18, 2.96, 15.35], [-2.09, 2.96, 17.44], [-4.18, 4.43, 17.44], [-2.09, 0.0, 17.44], [-4.18, 0.0, 19.53], [-2.09, 1.48, 19.53], [-4.18, 2.96, 19.53], [-2.09, 2.96, 21.62], [-4.18, 4.43, 21.62], [-2.09, 0.0, 21.62], [-4.18, 0.0, 23.71], [-2.09, 1.47, 23.7], [-4.18, 2.96, 23.71], [-2.09, 2.94, 25.82], [-4.19, 4.46, 25.79], [-2.09, -0.03, 25.77], [-4.16, 0.19, 27.95], [-2.09, 1.56, 27.7], [-4.22, 3.06, 27.91], [-0.0, 0.05, 7.1], [-6.27, 1.48, 7.16], [-0.0, 3.04, 6.81], [-6.27, 2.96, 9.01], [-8.36, 4.49, 9.07], [-6.27, 0.0, 9.14], [-8.36, 0.02, 11.2], [-6.27, 1.49, 11.21], [-0.0, 2.97, 11.14], [-6.27, 2.96, 13.26], [0.0, 4.43, 13.26], [-6.27, 5.91, 13.26], [-8.36, 0.0, 15.35], [-6.27, 1.48, 15.35], [0.0, 2.96, 15.35], [-6.27, 2.96, 17.44], [-8.36, 4.43, 17.44], [-6.27, 0.0, 17.44], [0.0, 0.0, 19.53], [-6.27, 1.48, 19.53], [-8.36, 2.96, 19.53], [-6.27, 2.96, 21.62], [0.0, 4.43, 21.62], [-6.27, 0.0, 21.62], [-8.36, 0.0, 23.71], [-6.27, 1.48, 23.71], [-8.36, 2.96, 23.71], [-6.27, 2.97, 25.81], [-8.35, 4.46, 25.79], [-6.27, -0.01, 25.8], [-0.02, 0.19, 27.95], [-6.27, 1.47, 27.82], [-8.32, 3.06, 27.91], [-4.31, 3.13, 46.96], [-8.22, 3.13, 46.96], [-6.27, 0.27, 46.54], [-2.09, 3.84, 46.32], [-8.26, 1.12, 46.09], [-4.28, 1.12, 46.09], [-6.27, 3.98, 46.0], [-2.09, 1.59, 45.88], [-3.58, 5.17, 44.94], [-0.6, 5.17, 44.94], [-4.71, 2.03, 44.21], [-7.84, 2.02, 44.21], [-6.27, 4.69, 43.54], [-2.09, 0.82, 43.46], [-8.35, 3.93, 43.13], [-4.19, 3.93, 43.13], [-6.27, 1.02, 42.76], [-2.09, 3.16, 42.82], [-3.59, 5.71, 41.92], [-0.57, 5.73, 41.93], [-4.76, 2.77, 41.24], [-7.78, 2.76, 41.24], [-6.26, 0.16, 40.43], [-2.09, 3.99, 40.37], [-8.35, 0.94, 40.06], [-4.17, 0.94, 40.06], [-6.26, 3.81, 39.75], [-2.08, 1.72, 39.69], [-3.6, 5.02, 38.89], [-0.57, 5.04, 38.88], [-4.74, 2.08, 38.19], [-7.78, 2.07, 38.19], [-6.26, 4.68, 37.38], [-2.08, 0.86, 37.32], [-8.35, 3.9, 37.01], [-4.18, 3.9, 37.01], [-6.27, 1.03, 36.7], [-2.09, 3.12, 36.64], [-3.59, 5.71, 35.83], [-0.57, 5.73, 35.83], [-4.76, 2.77, 35.14], [-7.78, 2.76, 35.14], [-6.27, 0.17, 34.31], [-2.09, 3.96, 34.22], [0.01, 0.95, 33.98], [-4.18, 0.95, 33.99], [-6.27, 3.8, 33.65], [-2.09, 1.67, 33.64], [-3.64, 5.06, 32.78], [-0.53, 5.06, 32.78], [-4.72, 2.11, 32.1], [-7.82, 2.11, 32.1], [-6.27, 4.56, 31.3], [-2.09, 0.94, 31.28], [-0.06, 3.93, 30.94], [-4.12, 3.93, 30.94], [-6.27, 0.9, 30.72], [-2.09, 3.16, 31.01], [-3.94, 0.03, 29.92], [-0.23, 0.03, 29.93]], "largest_force_eV_per_A": 0.025}, "notes_on_the_results": {"warnings": ["Alone, the slab of NbFeSb has states deep in its gap, as a face that isn't fully reconstructed does. Its bare levels, the dipole and the work may therefore be far from a real surface's, and so may the line-up where the crystals hardly bond.", "The joined cell has next to no gap in r²SCAN, so the offsets depend on how the states there are filled."]}, "run_times": ["structure search with the learned potential PET-MAD and D3 (126 atoms): 282 s on 16 vCPUs (AMD EPYC).", "r²SCAN+rVV10 potentials and edges of a bulk crystal in our DFT code, 2 runs (3 to 20 atoms): 3 to 8 s each on 16 vCPUs (AMD EPYC).", "HSE06 band edges of a bulk crystal in our DFT code (3 atoms): 11 s on 16 vCPUs (AMD EPYC).", "HSE06 band edges of a bulk crystal in our DFT code (20 atoms): 29 s on 60 vCPUs (AMD EPYC).", "r²SCAN+rVV10 relaxation of a slab in our DFT code, 3 runs (60 to 126 atoms): 61 to 692 s each on 16 vCPUs (AMD EPYC, Intel Xeon).", "r²SCAN+rVV10 single point of a slab in our DFT code, 3 runs (60 to 126 atoms): 42 to 470 s each on 16 vCPUs (AMD EPYC, Intel Xeon)."]}